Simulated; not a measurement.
{"formula": "ZrCoC", "space_group": "P-62m", "property": "orbital make-up of the electronic states", "method": {"name": "r²SCAN, with Löwdin's projections of the states", "program": "our DFT code", "known_error": "In our tests on 61 crystals, our DFT code and VASP agreed within 0.05 eV on a centre and 1 point on a share nine times in ten, but another choice of orbitals often changes a share by 10 to 60% of itself, and typically moves a centre by 0.1 eV, or by 0.3 for an early metal's d and 0.7 for a metal's p."}, "notes": ["Our DFT code projects the states on free atoms' orbitals, made orthogonal by Löwdin's method, and our own script averages over energy, so counts and shares are approximate.", "A shell's centre is the mean energy of the middle 80% of its filled states, over all its element's atoms, and its marks are the means around their 10% and 90% points. Its count includes its share of the bonds, so a formally empty shell has one too.", "Energies are from the Fermi level, and states are counted down to −12 eV, or −17 for Zr 4d and C 2p. A shell may have gaps between its marks, so its centre is a mean and needn't be a level. Weight in a distant band can pull a mark far out, and the centre too.", "Densities of states are of both spins, and are converged to about 5%, except beside narrow peaks and in dips. Those at the Fermi level are averaged over about 0.1 eV, so beside a steep edge they take in its tail.", "The rest of the states lies in shells that aren't named, such as most elements' outer s, or in no orbital, as between the atoms. Most metals' empty p shells aren't projected on, so their neighbours' counts and shares take in part of that weight.", "The remaining notes are on the crystal's structure and ground state.", "r²SCAN can give a metal moments that are too large, or that the real one lacks, and can choose the wrong order."], "structure": {"cell": {"a": 6.023, "c": 3.272}, "sites": [["Zr", "3f", 0.4068, 0, 0], ["Co", "3g", 0.7611, 0, 0.5], ["C", "1a", 0, 0, 0], ["C", "2d", "1/3", "2/3", 0.5]], "relaxed_in": "r²SCAN", "starting_structure": "a guess, made by putting other elements into a known structure and scaling its cell"}, "values": {"filled_shells": {"Zr 4d": {"electrons_per_atom": 3.0, "centre_eV": -3.52, "lower_mark_eV": null, "upper_mark_eV": -1.1}, "Co 3d": {"electrons_per_atom": 7.8, "centre_eV": -2.5, "lower_mark_eV": -4.7, "upper_mark_eV": -1.0}, "C 2p": {"electrons_per_atom": 3.4, "centre_eV": -4.14, "lower_mark_eV": -6.2, "upper_mark_eV": -1.6}}, "states_at_the_fermi_level_per_eV_per_atom": 0.25, "mean_states_per_eV_per_atom_in_ranges_from_the_fermi_level": {"−1.5 to 0 eV": 0.58, "−0.3 to 0 eV": 0.3, "0 to 0.3 eV": 0.24, "0 to 1.5 eV": 0.49}, "shares_at_the_fermi_level_percent": {"Co 3d": 45, "Zr 4d": 35, "C 2p": 14, "the rest": 6}, "states_at_the_fermi_level_per_eV_per_atom_of_its_element": {"Zr 4d": 0.26, "Co 3d": 0.33, "C 2p": 0.1}}, "ground_state": {"method": "r²SCAN", "program": "our DFT code", "energy_above_hull_meV_per_atom": 344, "magnetic_order": "antiferromagnetic"}, "notes_on_the_results": {"notes": ["Part of Zr 4d lies far down, among the s bands, which pull its lower mark down to −8.6 eV, so that isn't given as a value.", "Within 1.5 eV of the Fermi level the density of states, per eV and atom and averaged over about 0.1 eV, is highest (1.19) at −1.30 eV. Within 1.5 eV of the Fermi level it is lowest (0.15) at −0.40 eV."]}, "run_times": {"this_property": ["Our DFT code, r²SCAN single point with density of states (18 atoms, 294 k-points, 1,690-point k-mesh for the density of states, spin-polarised): 64 s on 16 vCPUs (AMD EPYC)."]}}